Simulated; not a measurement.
{"formula": "Y2VNi9", "space_group": "P4/mmm", "property": "magnetic ground state among collinear orders", "method": {"name": "r²SCAN", "program": "dft", "known_error": "On metals of V to Ni other than oxides and halides in our tests, it told rightly whether a magnet has a net moment or is an antiferromagnet in 82 of 96, made strong magnets' net moments 14% too large on average, and gave moments to 13 of 22 that have no magnetic order. Its competing phases and elements may have used any of our builds. Put on one zero, their energies agreed within 0.13 meV per atom in nine of ten, but about one magnetic run in fifty ended in another state."}, "values": {"magnetic_order": "none", "kind_of_order_is_decided_in_this_method": true, "net_moment_μB_per_formula_unit": 0.0}, "structure": {"cell": {"a": 3.726, "c": 11.131}, "sites": [["Y", "2g", 0, 0, 0.3261], ["V", "1a", 0, 0, 0], ["Ni", "1c", 0.5, 0.5, 0], ["Ni", "2e", 0, 0.5, 0.5], ["Ni", "2h", 0.5, 0.5, 0.3194], ["Ni", "4i", 0, 0.5, 0.1418]], "relaxed_in": "r²SCAN", "starting_structure": "a guess, made by putting other elements into a known structure and scaling its cell"}, "ground_state": {"method": "r²SCAN", "program": "dft", "energy_above_hull_meV_per_atom": 136}, "notes_on_the_results": {"notes": ["No lower state came from starting with parallel or opposed spins. The first, coarse run had moments, which died in the relaxation."]}}